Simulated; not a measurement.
{"formula": "Zr2Rh3Sn2", "space_group": "R3m", "property": "orbital make-up of the electronic states", "method": {"name": "r²SCAN, with Löwdin's projections of the states", "program": "our DFT code", "known_error": "In our tests on 61 crystals, our DFT code and VASP agreed within 0.05 eV on a centre and 1 point on a share nine times in ten, but another choice of orbitals often changes a share by 10 to 60% of itself, and typically moves a centre by 0.1 eV, or by 0.3 for an early metal's d and 0.7 for a metal's p."}, "notes": ["Our DFT code projects the states on free atoms' orbitals, made orthogonal by Löwdin's method, and our own script averages over energy, so counts and shares are approximate.", "A shell's centre is the mean energy of the middle 80% of its filled states, over all its element's atoms, and its marks are the means around their 10% and 90% points. Its count includes its share of the bonds, so a formally empty shell has one too.", "Energies are from the Fermi level, and states are counted down to −12 eV, or −17 for Zr 4d, Sn 5s and Sn 5p. A shell may have gaps between its marks, so its centre is a mean and needn't be a level. Weight in a distant band can pull a mark far out, and the centre too.", "Densities of states are of both spins, and are converged to about 5%, except beside narrow peaks and in dips. Those at the Fermi level are averaged over about 0.1 eV, so beside a steep edge they take in its tail.", "The rest of the states lies in shells that aren't named, such as most elements' outer s, or in no orbital, as between the atoms. Most metals' empty p shells aren't projected on, so their neighbours' counts and shares take in part of that weight.", "These states are calculated without spin–orbit coupling, which would split Sn 5p.", "The remaining notes are on the crystal's structure and ground state.", "The magnetic orders were compared without spin–orbit coupling, which is strong on Rh, and can change which is lowest.", "r²SCAN can give a metal moments that are too large, or that the real one lacks, and can choose the wrong order."], "structure": {"cell": {"a": 4.525, "c": 22.132}, "sites": [["Zr", "3a", 0, 0, 0], ["Zr", "3a", 0, 0, 0.4926], ["Rh", "3a", 0, 0, 0.1231], ["Rh", "3a", 0, 0, 0.6196], ["Rh", "3a", 0, 0, 0.8726], ["Sn", "3a", 0, 0, 0.2503], ["Sn", "3a", 0, 0, 0.7438]], "relaxed_in": "r²SCAN", "starting_structure": "a guess, made by putting other elements into another crystal's structure, and relaxing or resizing it with learned potentials"}, "values": {"filled_shells": {"Zr 4d": {"electrons_per_atom": 2.9, "centre_eV": -2.94, "lower_mark_eV": -5.9, "upper_mark_eV": -0.9}, "Rh 4d": {"electrons_per_atom": 8.4, "centre_eV": -3.19, "lower_mark_eV": -4.8, "upper_mark_eV": -1.7}, "Sn 5s": {"electrons_per_atom": 1.3, "centre_eV": -8.52, "lower_mark_eV": -9.5, "upper_mark_eV": -4.0}, "Sn 5p": {"electrons_per_atom": 2.9, "centre_eV": -3.59, "lower_mark_eV": -5.6, "upper_mark_eV": -1.0}}, "states_at_the_fermi_level_per_eV_per_atom": 0.51, "mean_states_per_eV_per_atom_in_ranges_from_the_fermi_level": {"−1.5 to 0 eV": 0.45, "−0.3 to 0 eV": 0.48, "0 to 0.3 eV": 0.69, "0 to 1.5 eV": 0.54}, "shares_at_the_fermi_level_percent": {"Rh 4d": 47, "Zr 4d": 27, "Sn 5p": 20, "Sn 5s": 1, "the rest": 5}, "states_at_the_fermi_level_per_eV_per_atom_of_its_element": {"Zr 4d": 0.49, "Rh 4d": 0.56, "Sn 5s": 0.017, "Sn 5p": 0.36}}, "ground_state": {"method": "r²SCAN", "program": "our DFT code", "energy_above_hull_meV_per_atom": 0, "magnetic_order": "ferromagnetic"}, "notes_on_the_results": {"notes": ["Within 1.5 eV of the Fermi level the density of states, per eV and atom and averaged over about 0.1 eV, is highest (0.92) at −1.20 eV. Within 1.5 eV of the Fermi level it is lowest (0.053) at −0.40 eV."]}, "run_times": {"this_property": ["Our DFT code, r²SCAN single point with density of states (7 atoms, 9×9×9 k-mesh, 17×17×17 k-mesh for the density of states, spin-polarised): 98 s on 16 vCPUs (AMD EPYC)."]}}